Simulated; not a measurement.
{"formula": "Li2GdIO6", "space_group": "R-3", "property": "orbital make-up of the electronic states", "method": {"name": "r²SCAN, with Löwdin's projections of the states", "program": "our DFT code", "known_error": "In our tests on 61 crystals, our DFT code and VASP agreed within 0.05 eV on a centre and 1 point on a share nine times in ten, but another choice of orbitals often changes a share by 10 to 60% of itself, and typically moves a centre by 0.1 eV, or by 0.3 for an early metal's d and 0.7 for a metal's p."}, "notes": ["Our DFT code projects the states on free atoms' orbitals, made orthogonal by Löwdin's method, and our own script averages over energy, so counts and shares are approximate.", "A shell's centre is the mean energy of the middle 80% of its filled states, over all its element's atoms, and its marks are the means around their 10% and 90% points. Its count includes its share of the bonds, so a formally empty shell has one too.", "What a shell has below the lowest energy that is counted, as in the 2s bands of N, O and F, is left out, so its count can be short.", "r²SCAN puts Gd's filled 4f states about 3 eV too high, and its empty ones too low.", "Energies are from the valence-band top, and states are counted down to −12 eV. A shell may have gaps between its marks, so its centre is a mean and needn't be a level. Weight in a distant band can pull a mark far out, and the centre too.", "The shares of the highest filled and the lowest empty state are means over any states that are degenerate with them. Those within 0.3 eV can differ, since a flatter band nearby can outweigh that state.", "The rest of the states lies in shells that aren't named, such as most elements' outer s, or in no orbital, as between the atoms. Most metals' empty p shells aren't projected on, so their neighbours' counts and shares take in part of that weight.", "The d shell of Gd is wide enough to take in part of the neighbours' states, so its weight in the filled states can be too high.", "These states are calculated without spin–orbit coupling, which would split Gd 4f and I 5p.", "The remaining notes are on the crystal's structure and ground state.", "The gap in r²SCAN is typically 20 to 30% too narrow, by our tests.", "r²SCAN can choose the wrong magnetic order, or give one to a crystal that really has none."], "caution": "The crystal's structure or ground state is in some doubt; see the notes after the results.", "structure": {"cell": {"a": 5.149, "c": 15.444}, "sites": [["Li", "6c", 0, 0, 0.1975], ["Gd", "3a", 0, 0, 0], ["I", "3b", 0, 0, 0.5], ["O", "18f", 0.0175, 0.3087, 0.569]], "relaxed_in": "r²SCAN", "starting_structure": "a guess, made by putting other elements into another crystal's structure, and relaxing or resizing it with learned potentials"}, "values": {"filled_shells": {"Gd 5d": {"electrons_per_atom": 1.1, "centre_eV": -2.92, "lower_mark_eV": -6.6, "upper_mark_eV": -0.9}, "Gd 4f": {"electrons_per_atom": 7.1, "centre_eV": -2.29, "lower_mark_eV": -2.7, "upper_mark_eV": -1.7}, "I 5p": {"electrons_per_atom": 1.4, "centre_eV": -5.82, "lower_mark_eV": -6.1, "upper_mark_eV": -5.3}, "O 2p": {"electrons_per_atom": 5.0, "centre_eV": -2.01, "lower_mark_eV": -5.3, "upper_mark_eV": -0.3}}, "shares_within_0.3_eV_of_the_valence_band_top_percent": {"O 2p": 95, "Gd 4f": 2, "Gd 5d": 1, "the rest": 1}, "shares_within_0.3_eV_of_the_conduction_band_bottom_percent": {"O 2p": 43, "Gd 5d": 21, "Gd 4f": 1, "the rest": 34}, "shares_of_the_highest_filled_state_percent": {"O 2p": 94, "Gd 4f": 5, "the rest": 1}, "shares_of_the_lowest_empty_state_percent": {"O 2p": 41, "Gd 5d": 26, "the rest": 33}, "other_spins_edge_below_the_valence_band_top_eV": 0.11, "other_spins_edge_above_the_conduction_band_bottom_eV": 0.21, "top_and_bottom_have_opposite_spins": false}, "ground_state": {"method": "r²SCAN", "program": "our DFT code", "energy_above_hull_meV_per_atom": 0, "magnetic_order": "ferromagnetic", "kind_of_order_is_decided_in_this_method": false}, "notes_on_the_results": {"notes": ["The remaining notes are on the crystal's structure and ground state.", "The magnetic order is undecided, since the lowest states are too close to rank with confidence.", "The gap depends on the order: in r²SCAN and on the same k-points, another state, with opposed spins and no net moment, has a gap that is 0.16 eV wider."]}, "run_times": {"this_property": ["Our DFT code, r²SCAN single point with density of states (10 atoms, 6×6×6 k-mesh, 13×13×13 k-mesh for the density of states, spin-polarised): 55 s on 16 vCPUs (Intel Xeon)."]}}